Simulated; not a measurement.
{"material": "One layer of GaSe on one polar layer of CuBiP₂Se₆, in both of its polarities", "series": ["One layer of a semiconductor on one of CuBiP₂Se₆: the semiconductor, and with it the polar layer's strain changes", "One layer of GaSe on one polar layer: the polar layer, and with it that layer's strain changes"], "method": "Plane-wave PAW DFT in VASP, with static nuclei and a dipole correction, for a free-standing stack. It's relaxed in r²SCAN+rVV10 at 600 eV and 6×6 k-points, and again in each of rev-vdW-DF2 and optB86b-vdW, on that method's own lattice. The cell has √3×√3 of the semiconductor, on its own lattice, over 1×1 of the polar layer, which is strained to fit it. Their lattices are 30° apart. HSE06-D3(BJ) gives single points on the r²SCAN+rVV10 structures, at 450 eV and 3×3 k-points. Levels are generalised Kohn–Sham ones, on the mesh and the lines of symmetry, or for HSE06 on its mesh and at the main method's edges and valleys. Spin–orbit coupling is left out unless it's named, and starts with spin were tried in r²SCAN+rVV10. Each layer's type of structure is assumed, and it may never have been made in that form. In each polarity, every registry in which the layers share a threefold axis was roughly relaxed in rev-vdW-DF2, with the semiconductor as it is and turned by 60°, and all methods take the lowest. No lower symmetry was tried. The FFT grids are set by hand, so that compared runs share them, and VASP warns wherever one is under its accurate size.", "definitions": "The binding energy is against the layers alone on the same lattice, per area of one interface, and a spacing is between the facing planes of atoms. The potential's step is the electrostatic potential in the vacuum above less that below, and so is positive where the dipole points up. An electron's vacuum level is that much higher below than above. The polarisation is the dipole per area, which is ε₀ times the step. The moved electrons are those that cross the middle of a gap as the layers are put together. A layer's edge is its highest filled or lowest empty state that lies mostly on its atoms, and is null if under 70% of that state does, if it may be a nearly free state, if the filled and empty bands cross, or if none was among the calculated bands.", "known_errors": ["These junctions weren't checked against measurements. The polar layer's strain moves its band edges, and a real junction would have a moiré in its place.", "These methods' gaps, HSE06's included, are usually under a free layer's quasiparticle gap, so they can close the gap, and move charge across it, where a real junction wouldn't.", "That coupling would move an edge on those atoms by tenths of an eV, and usually narrow the gap."], "doubts": ["HSE06-D3(BJ)'s energy between the polarities is probably too large. In the first four junctions with Cu it was about twice r²SCAN+rVV10's, and nearly all from D3's pairwise term."], "layers_from_the_bottom": [{"layer": "CuBiP₂Se₆", "structure": "of CuInP₂S₆'s type", "r²SCAN+rVV10": {"own_lattice_constant_A": 6.558, "strain_percent": -0.93, "size_of_its_own_step_V": 0.298}}, {"layer": "GaSe", "structure": "of GaSe's type", "r²SCAN+rVV10": {"own_lattice_constant_A": 3.751, "strain_percent": 0.0, "size_of_its_own_step_V": 0.0}}], "polarities": {"its dipole towards the semiconductor, which lies on its side with the Cu": {"binding_energy_meV_per_A2": {"r²SCAN+rVV10": 15.78}, "spacing_A": {"r²SCAN+rVV10": 3.28, "rev-vdW-DF2": 3.18, "optB86b-vdW": 3.17}, "potential's_step_V": {"r²SCAN+rVV10": 0.257, "rev-vdW-DF2": 0.258, "optB86b-vdW": 0.261, "HSE06-D3(BJ)": 0.253}, "electrons_moved_up_to_the_semiconductor_1e12_per_cm2": {"r²SCAN+rVV10": [1.04]}, "gap_eV": {"r²SCAN+rVV10": 1.69, "rev-vdW-DF2": 1.145, "optB86b-vdW": 1.187, "HSE06": 2.194}, "valence_and_conduction_edges_against_the_vacuum_above_eV": {"r²SCAN+rVV10": [-5.67, -3.98], "rev-vdW-DF2": [-5.681, -4.536], "optB86b-vdW": [-5.63, -4.443], "HSE06": [-5.97, -3.776]}, "their_places_in_the_common_cell's_folded_zone": {"r²SCAN+rVV10": ["0.50 of the way from Γ to M, with 92% and 8% on the layers from the bottom", "Γ, with 86% and 14% on the layers from the bottom"], "HSE06": ["0.50 of the way from Γ to M, with 86% and 14% on the layers from the bottom", "Γ, with 84% and 16% on the layers from the bottom"]}, "alignment": {"r²SCAN+rVV10": "straddling, with the valence edge on the polar layer and the conduction edge on the polar layer", "rev-vdW-DF2": "straddling, with the valence edge on the polar layer and the conduction edge on the polar layer", "optB86b-vdW": "straddling, with the valence edge on the polar layer and the conduction edge on the polar layer", "HSE06": "straddling, with the valence edge on the polar layer and the conduction edge on the polar layer"}, "semiconductor's_valence_and_conduction_edges_over_the_polar_layer's_eV": {"r²SCAN+rVV10": [null, null], "rev-vdW-DF2": [null, null], "optB86b-vdW": [null, null], "HSE06": [null, null]}, "semiconductor's_edges_against_the_vacuum_below_the_polar_layer_eV": {"r²SCAN+rVV10": [null, null], "rev-vdW-DF2": [null, null], "optB86b-vdW": [null, null], "HSE06": [null, null]}}, "its dipole away from the semiconductor, which lies on its side without the Cu": {"binding_energy_meV_per_A2": {"r²SCAN+rVV10": 15.38}, "spacing_A": {"r²SCAN+rVV10": 3.29, "rev-vdW-DF2": 3.19, "optB86b-vdW": 3.19}, "potential's_step_V": {"r²SCAN+rVV10": -0.308, "rev-vdW-DF2": -0.32, "optB86b-vdW": -0.323, "HSE06-D3(BJ)": -0.309}, "electrons_moved_up_to_the_semiconductor_1e12_per_cm2": {"r²SCAN+rVV10": [0.83]}, "gap_eV": {"r²SCAN+rVV10": 1.687, "rev-vdW-DF2": 1.087, "optB86b-vdW": 1.139, "HSE06": 2.159}, "valence_and_conduction_edges_against_the_vacuum_above_eV": {"r²SCAN+rVV10": [-5.887, -4.2], "rev-vdW-DF2": [-5.844, -4.757], "optB86b-vdW": [-5.81, -4.671], "HSE06": [-6.155, -3.995]}, "their_places_in_the_common_cell's_folded_zone": {"r²SCAN+rVV10": ["0.43 of the way from Γ to M, with 55% and 45% on the layers from the bottom", "Γ, with 97% and 3% on the layers from the bottom"], "HSE06": ["0.36 of the way from Γ to M, with 34% and 66% on the layers from the bottom", "Γ, with 97% and 3% on the layers from the bottom"]}, "alignment": {"r²SCAN+rVV10": "mixed, with the valence edge on both and the conduction edge on the polar layer", "rev-vdW-DF2": "staggered, with the valence edge on the semiconductor and the conduction edge on the polar layer", "optB86b-vdW": "mixed, with the valence edge on both and the conduction edge on the polar layer", "HSE06": "mixed, with the valence edge on both and the conduction edge on the polar layer"}, "semiconductor's_valence_and_conduction_edges_over_the_polar_layer's_eV": {"r²SCAN+rVV10": [null, 0.715], "rev-vdW-DF2": [0.142, 0.72], "optB86b-vdW": [null, 0.741], "HSE06": [null, 0.692]}, "semiconductor's_edges_against_the_vacuum_below_the_polar_layer_eV": {"r²SCAN+rVV10": [null, -3.178], "rev-vdW-DF2": [-5.525, -3.718], "optB86b-vdW": [null, -3.607], "HSE06": [null, -2.993]}}}, "changes_as_the_dipole_turns_towards_the_semiconductor": {"energy_meV_per_A2": {"r²SCAN+rVV10": -0.4, "rev-vdW-DF2": -0.35, "optB86b-vdW": -0.4, "HSE06-D3(BJ)": -1.54}, "methods_agree_on_the_lower_polarity": "yes", "potential's_step_V": {"r²SCAN+rVV10": 0.565, "rev-vdW-DF2": 0.578, "optB86b-vdW": 0.584, "HSE06-D3(BJ)": 0.562}, "mean_electrostatic_potential_at_the_semiconductor's_atoms_over_the_polar_layer's_V": {"r²SCAN+rVV10": 0.27, "rev-vdW-DF2": 0.274, "optB86b-vdW": 0.277, "HSE06": 0.267}}, "r²SCAN+rVV10_structure_with_the_dipole_towards_the_semiconductor": {"cell_A": [[5.6263, -3.2484, 0.0], [5.6263, 3.2484, 0.0], [0.0, 0.0, 26.0]], "fractional_positions": {"Cu": "0.0000 0.0000 0.3955", "Bi": "0.3333 0.3333 0.3328", "P": "0.6667 0.6667 0.3861; 0.6667 0.6667 0.2986", "Se": "0.6493 0.9972 0.4143; 0.3203 0.9578 0.2760; 0.3535 0.6493 0.4143; 0.7218 0.3203 0.2760; 0.9972 0.3535 0.4143; 0.9578 0.7218 0.2760; 0.3316 0.0007 0.5404; 0.3341 0.9997 0.7235; 0.6677 0.3316 0.5404; 0.6663 0.3341 0.7235; 0.0007 0.6677 0.5404; 0.9997 0.6663 0.7235", "Ga": "0.0000 0.0000 0.5857; 0.0000 0.0000 0.6791; 0.3333 0.3333 0.5851; 0.3333 0.3333 0.6787; 0.6667 0.6667 0.5847; 0.6667 0.6667 0.6784"}}, "run_times": ["r²SCAN+rVV10 relaxation in VASP, 2 runs (4 atoms): 342 to 407 s each on 8 vCPUs (AMD EPYC).", "r²SCAN+rVV10 relaxation in VASP, 4 runs (10 atoms): 588 to 2,035 s each on 16 vCPUs (AMD EPYC).", "rev-vdW-DF2 relaxation in VASP (4 atoms): 240 s on 8 vCPUs (Intel Xeon).", "rev-vdW-DF2 relaxation in VASP, 2 runs (10 atoms): 443 to 658 s each on 16 vCPUs (AMD EPYC).", "rev-vdW-DF2 relaxation in VASP, 14 runs (22 atoms): 279 to 689 s each on 32 vCPUs (AMD EPYC, Intel Xeon).", "r²SCAN+rVV10 relaxation in VASP, 2 runs (22 atoms): 1,228 to 1,341 s each on 32 vCPUs (AMD EPYC).", "r²SCAN+rVV10 single point and bands in VASP, 2 runs (22 atoms): 1,230 to 1,393 s each on 32 vCPUs (AMD EPYC, Intel Xeon).", "r²SCAN+rVV10 single points in VASP (12 atoms): 667 s on 16 vCPUs (AMD EPYC).", "rev-vdW-DF2 single point and bands in VASP, 2 runs (22 atoms): 848 to 1,226 s each on 32 vCPUs (AMD EPYC).", "rev-vdW-DF2 single point and bands with spin–orbit coupling in VASP, 2 runs (22 atoms): 2,882 to 4,879 s each on 32 vCPUs (AMD EPYC, Intel Xeon).", "rev-vdW-DF2 single points in VASP (12 atoms): 425 s on 8 vCPUs (AMD EPYC).", "optB86b-vdW relaxation in VASP (4 atoms): 213 s on 8 vCPUs (AMD EPYC).", "optB86b-vdW relaxation in VASP, 2 runs (10 atoms): 437 to 1,061 s each on 16 vCPUs (AMD EPYC).", "optB86b-vdW relaxation in VASP, 2 runs (22 atoms): 739 to 775 s each on 32 vCPUs (AMD EPYC).", "optB86b-vdW single point and bands in VASP, 2 runs (22 atoms): 546 to 719 s each on 32 vCPUs (AMD EPYC).", "optB86b-vdW single points in VASP (12 atoms): 634 s on 8 vCPUs (Intel Xeon).", "r²SCAN+rVV10 single points with spin in VASP, 2 runs (22 atoms): 1,206 to 2,709 s each on 32 vCPUs (AMD EPYC).", "r²SCAN+rVV10 single points of the layers, together and alone, in VASP, 2 runs (22 atoms): 829 to 971 s each on 32 vCPUs (AMD EPYC, Intel Xeon).", "HSE06-D3(BJ) single point in VASP, 2 runs (22 atoms): 1,583 to 1,796 s each on 32 vCPUs (AMD EPYC)."]}